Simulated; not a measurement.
{"property": "nucleation of a metal on a surface: a small cluster, flat against heaped", "metal": "Zn", "atoms": 4, "substrate": "bare θ-TaN(0001), ending in Ta", "series": ["Zn clusters on bare θ-TaN(0001), ending in Ta, by the number of atoms", "Clusters of 4 atoms on bare θ-TaN(0001), ending in Ta, by the metal", "Clusters of 4 Zn atoms, by the substrate"], "slab": "The slab was cut from the bulk crystal, with 7 atomic layers, and Ta outermost on both sides. The lowest 3 are held at the bulk's places. Its cell has 84 atoms. θ-TaN has the structure of WC, and isn't the usual hexagonal phase, ε. Barrier films are mostly cubic or amorphous.", "method": "Plane-wave PAW DFT, with a dipole correction, a 3×3 k-mesh and 0.15 eV of Gaussian smearing, from which the energies are extrapolated to none. PBEsol (cutoff 510 eV) chose the structures. r²SCAN+rVV10 (510 eV) and RPBE (510 eV) relaxed those again wherever they give a value, with no wider search. All are on r²SCAN+rVV10's lattice. In the DFT code each final energy had a search for lower electronic states with collinear spins, which doesn't try every magnetic order. There is no spin–orbit, zero-point or thermal term, and no vibrations were calculated. The free atom is in each method's lowest state, which needn't be the real atom's.", "search": "The learned potentials PET-MAD-S v1.6.0 and PET-OMat-S v1.0.0 (with D3) and a third one relaxed 466 random, grown and altered starts, and any that split or came within 4.3 Å of its periodic image was dropped. PBEsol at 450 eV on a 2×2 k-mesh shifted off Γ began to relax 19 of their low structures, and went on with 11, of which 8 had the full settings. A potential also chose some of the relaxations' steps, but every structure here ends on DFT's own forces (at most 0.06 eV/Å, or 0.08 in the other relaxed methods).", "definitions": "A cluster is heaped if an atom sits on top of others, or stands over 1.2 Å above one and clearly further from the slab, so an upright one counts. Any other is called flat, and can be tilted, puckered or even three-dimensional. Either may be a saddle. One under which a bond of the slab has parted counts apart, as reacted. Reactions, alloying and defects weren't searched for. But for their difference, the energies are of the lower of flat and heaped, and a positive binding is a gain.", "known_errors": "This method missed our own marks against measurements. In r²SCAN+rVV10, dimers' binding on metals had a median error of 47% (0.09 eV; always guessing the measured median gives 34%), too strong in 6 of 14, with the right sign in 10 of 11 changes over 0.1 eV. Lone atoms' binding, nearly all on metals, had a median error of 26% (0.53 eV; always guessing the measured median gives 15%), too strong in 21 of 26, with the right sign in 48 of 62 changes over 0.1 eV. Whether the flat cluster of six is the lower gave the observed wetting in 50 of 59 pairs, and wrongly said 'wets' in 9 and 'does not wet' in 0, while guessing that metals alone are wetted gets 50. No nitride, silica or passivated face was among these. A search of twice the effort from another seed, on 25 random pairs of this sort, ended over 0.1 eV lower for 8 of 129 structures and as much higher for 1 (by at most 1.2 eV, or 11% of that one's binding against free atoms). It found 6 forms that the first hadn't, and missed 3. With a denser mesh (and a metal one layer thicker) or a wider sheet, the binding per atom of 12 clusters of four against free atoms moved by at most 0.09 eV (2%). Heaped less flat moved by at most 0.11 eV (10% of its mean size), but for one case whose new search missed the lowest heap, by 2.0 eV.", "doubts": ["Some of these results are doubtful; see the notes after them."], "energies_eV": {"heaped less flat, for the whole cluster (positive if flat is lower)": {"PBEsol": 1.21, "r²SCAN+rVV10": 1.29, "RPBE": 0.92}, "binding per atom, against lone adatoms": {"PBEsol": 0.0, "r²SCAN+rVV10": -0.04, "RPBE": -0.05}, "binding of the last atom, against a lone adatom": {"PBEsol": 0.02, "r²SCAN+rVV10": -0.1, "RPBE": -0.07}, "energy per atom over the bulk metal": {"PBEsol": -0.49, "r²SCAN+rVV10": -0.53, "RPBE": -0.61}, "binding per atom, against free atoms": {"PBEsol": 2.07, "r²SCAN+rVV10": 2.22, "RPBE": 1.35}, "binding against two clusters, of 2 and 2 atoms": {"PBEsol": 0.1, "r²SCAN+rVV10": 0.02, "RPBE": 0.01}}, "agreement_on_the_sign": {"heaped less flat, for the whole cluster (positive if flat is lower)": "all 3 methods agree", "binding per atom, against lone adatoms": "too close to tell, as a value is within 0.04 eV of zero"}, "changes_of_form": ["Of the heaped structures that PBEsol followed, 5 became flat. So the one that is given may be barely stable, or a saddle."], "structures_in_PBEsol": {"surface_cell_ang": [[10.15, 0.0], [-5.07, 8.79]], "flat": {"shape": "a line", "raised_atoms": 0, "distances_between_neighbours_ang": [2.82, 2.82, 2.82], "each_atom's_nearest_in_the_slab_ang": ["Ta 2.54, Ta 2.76, Ta 2.85", "Ta 2.60, Ta 2.65", "Ta 2.60, Ta 2.65", "Ta 2.54, Ta 2.76, Ta 2.85"], "heights_over_the_clean_slab's_highest_atom_but_H_ang": [2.11, 2.14, 2.14, 2.11], "largest_move_of_a_slab_atom_but_H_ang": 0.03, "bader_charge_e": -0.82, "atoms'_Hirshfeld_moments_muB": [0.0, 0.0, 0.0, 0.0], "moment_of_the_cell_muB": 0.0, "work_function_eV": 4.07, "binding_within_the_cluster_lifted_off_and_frozen_eV": 0.5, "binding_of_that_frozen_cluster_to_the_slab_eV": 7.78, "distance_to_its_periodic_image_ang": 5.1, "atoms_from_its_middle_ang": ["Zn 3.57 -2.23 -0.02", "Zn 1.29 -0.58 0.02", "Zn -1.15 0.83 0.02", "Zn -3.72 1.98 -0.02"], "nearest_slab_atoms_ang": ["Ta -2.30 1.88 -2.12", "Ta 2.78 -1.05 -2.12", "Ta 0.25 0.43 -2.14", "Ta 5.33 -2.54 -2.13", "Ta -4.86 3.35 -2.13", "Ta 2.76 -4.00 -2.10", "Ta -4.84 0.39 -2.10", "Ta -2.29 -1.05 -2.11", "Ta 0.23 -2.51 -2.11"]}, "heaped": {"shape": "three-dimensional", "raised_atoms": 1, "distances_between_neighbours_ang": [2.4, 2.43, 2.6], "each_atom's_nearest_in_the_slab_ang": ["Ta 2.63, Ta 2.81, Ta 2.90", "Ta 3.66", "Ta 2.68, Ta 2.70, Ta 2.76", "Ta 2.62, Ta 2.70, Ta 2.85"], "heights_over_the_clean_slab's_highest_atom_but_H_ang": [2.19, 3.67, 2.11, 2.11], "largest_move_of_a_slab_atom_but_H_ang": 0.04, "bader_charge_e": -0.57, "atoms'_Hirshfeld_moments_muB": [0.0, 0.0, 0.0, 0.0], "moment_of_the_cell_muB": 0.0, "work_function_eV": 4.26, "binding_within_the_cluster_lifted_off_and_frozen_eV": 0.41, "binding_of_that_frozen_cluster_to_the_slab_eV": 6.67, "distance_to_its_periodic_image_ang": 4.6, "atoms_from_its_middle_ang": ["Zn 0.87 0.35 -0.33", "Zn -1.02 0.26 1.15", "Zn -2.86 0.54 -0.41", "Zn 3.00 -1.14 -0.41"], "nearest_slab_atoms_ang": ["Ta 1.46 -0.98 -2.52", "Ta -3.62 1.98 -2.53", "Ta -3.61 -0.98 -2.51", "Ta 4.03 -2.47 -2.53", "Ta -1.05 0.50 -2.50", "Ta 1.47 1.97 -2.54", "Ta 4.03 0.51 -2.49"]}}, "lone_adatom": {"binding_against_the_free_atom_eV": {"PBEsol": 2.07, "r²SCAN+rVV10": 2.26, "RPBE": 1.4}, "in_PBEsol": {"each_atom's_nearest_in_the_slab_ang": ["Ta 2.66, Ta 2.67, Ta 2.67"], "heights_over_the_clean_slab's_highest_atom_but_H_ang": [2.03], "largest_move_of_a_slab_atom_but_H_ang": 0.04, "bader_charge_e": -0.19, "atoms'_Hirshfeld_moments_muB": [0.0], "moment_of_the_cell_muB": 0.0, "work_function_eV": 4.66}}, "free_atom's_unpaired_electrons": {"PBEsol": 0.0, "r²SCAN+rVV10": 0.0, "RPBE": 0.0}, "bulk_metal_cohesive_energy_eV": {"PBEsol": 1.58, "r²SCAN+rVV10": 1.69, "RPBE": 0.74}, "clean_slab_in_PBEsol": {"work_function_eV": 5.13}, "other_runs": "Those of the lone adatom, the clean slab and the other references are in this pair's record of two atoms, and each smaller cluster's in its own.", "notes_on_the_results": {"doubts": ["With 4 Zn a learned potential gave a lower structure that came too near its periodic image, such as an endless chain, so a larger cell may hold a lower and longer shape.", "The program questioned the state or energy of the flat cluster of 3 in r²SCAN+rVV10 (unconfirmed_state), the flat cluster in r²SCAN+rVV10 (unconfirmed_state), the heaped cluster in r²SCAN+rVV10 (unconfirmed_state) and the clean slab in r²SCAN+rVV10 (lower_energy_magnetic_state, unconfirmed_state).", "The clean slab is magnetic in r²SCAN+rVV10, which may be an artefact, and the energies there include whatever of that magnetism the metal quenches."]}, "run_times": ["relaxations with a learned potential, and not DFT, 5 runs (88 atoms): 1 to 14 s each on one shared H100.", "search for a cluster's structures on the learned potential PET-MAD-S v1.6.0 (88 atoms): 501 s on 8 vCPUs (AMD EPYC).", "search for a cluster's structures on the learned potential PET-OMat-S v1.0.0 (88 atoms): 449 s on 8 vCPUs (AMD EPYC).", "PBEsol points of a first look at a cluster, in the DFT code, 10 runs (88 atoms): 95 to 147 s each on 8 vCPUs (AMD EPYC, AMD EPYC 9755, Intel Xeon).", "PBEsol points of a first look at a cluster (first steps chosen on PET-MAD-S v1.6.0, corrected to them), in the DFT code, 4 runs (88 atoms): 111 to 175 s each on 8 vCPUs (AMD EPYC, AMD EPYC 9755, Intel Xeon).", "PBEsol points of a first look at a cluster (first steps chosen on PET-OMat-S v1.0.0, corrected to them), in the DFT code, 5 runs (88 atoms): 109 to 179 s each on 8 vCPUs (AMD EPYC 9755, Intel Xeon).", "PBEsol points that relax a cluster (first steps chosen on PET-OMat-S v1.0.0, corrected to them), in the DFT code (88 atoms): 317 s on 8 vCPUs (Intel Xeon).", "PBEsol points that relax a cluster, in the DFT code, 4 runs (88 atoms): 127 to 425 s each on 8 vCPUs (AMD EPYC, Intel Xeon).", "PBEsol points that relax a cluster (first steps chosen on PET-MAD-S v1.6.0, corrected to them), in the DFT code (88 atoms): 312 s on 8 vCPUs (AMD EPYC).", "PBEsol points that relax a cluster, with the search for lower states, in the DFT code, 8 runs (88 atoms): 553 to 2,023 s each on 16 vCPUs (AMD EPYC, Intel Xeon).", "PBEsol points that relax a cluster, with the search for lower states (first steps chosen on PET-OMat-S v1.0.0, corrected to them), in the DFT code, 3 runs (88 atoms): 610 to 2,570 s each on 16 vCPUs (AMD EPYC, Intel Xeon).", "r²SCAN+rVV10 points that relax a cluster, with the search for lower states, in the DFT code (88 atoms): 3,893 s on 16 vCPUs (Intel Xeon).", "RPBE points that relax a cluster, with the search for lower states, in the DFT code (88 atoms): 1,209 s on 16 vCPUs (Intel Xeon).", "PBEsol single points of a cluster lifted off its slab, with the search for lower states, in the DFT code, 2 runs (4 atoms): 16 to 17 s each on 8 vCPUs (AMD EPYC 9755).", "r²SCAN+rVV10 points that relax a cluster, with the search for lower states (first steps chosen on PET-OMat-S v1.0.0, corrected to them), in the DFT code (88 atoms): 5,288 s on 16 vCPUs (Intel Xeon).", "RPBE points that relax a cluster, with the search for lower states (first steps chosen on PET-OMat-S v1.0.0, corrected to them), in the DFT code (88 atoms): 1,551 s on 16 vCPUs (Intel Xeon)."]}